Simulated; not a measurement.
{"title": "Diffusion of Zn through θ-TaN, as an interstitial", "series": ["Guests in θ-TaN, between the sites", "Zn in conducting nitrides, between the sites"], "method": "Plane-wave PAW DFT in our DFT code, in a neutral periodic cell of the ideal crystal, of fixed size, at 0 K, with no zero-point energy or spin–orbit coupling. The learned potential PET-OMat-S 1.0 proposed starting structures, and gives none of the values. r²SCAN relaxed them with quicker settings: a 2×2×2 k-mesh, a smearing of 0.2 eV, coarser grids, larger cores for a host's late metals, and plane waves that fade out around 390 eV. r²SCAN's energies are single points at those structures, on a 6×6×6 mesh (interpolated from a coarser one) with that cutoff at 510 eV and a search for lower electronic and magnetic states, and are extrapolated from a smearing of 0.1 eV to none. PBEsol, RPBE and optB86b-vdW gave single points on the coarse mesh, with spin only where r²SCAN has moments and with those structures stretched to each one's own lattice, and take r²SCAN's correction for the mesh. Tantalum has 13 valence electrons.", "search": "The potential found 6 forms and tried 77 paths between them. r²SCAN then made 12 relaxations, screened the saddles that could matter by single points, and made 4 climbing-image elastic bands, from bent starts. No saddle's vibrations were calculated. The search lets the guest push out a host atom that stays near, but adds no other defect to the ideal crystal. This is diffusion through the perfect lattice, while in a real film grain boundaries are often much faster.", "definitions": "The migration barrier is the highest saddle of the lowest path found on which the guest can travel without end, over the defect's lowest form. The highest saddle over the guest's own element is the solution energy plus the barrier. The guest comes from hexagonal close-packed Zn. A relaxation volume is by how much the defect would swell the crystal at a fixed shape (which the bulk modulus also assumes), and directions are on the conventional cell's three axes.", "known_errors": "Interstitials' barriers in compounds haven't been checked against measurements. In tests, a final mesh 1.6 times as dense moved 9 barriers by 0.01 eV on average (0.4% of their size, and 0.03 eV at most), and 21 vacancies' formation energies by 0.03 eV on average (1.4% of their size, and 0.13 eV at most). Cells of twice the size moved 14 barriers by 0.09 eV on average (3.0% of their size, and 0.39 eV at most), and 12 vacancies' formation energies by 0.07 eV on average (2.3% of their size, and 0.29 eV at most). VASP in our DFT code's place moved 7 barriers by 0.01 eV on average (0.3% of their size, and 0.02 eV at most), and 4 vacancies' formation energies by 0.01 eV on average (0.3% of their size, and 0.02 eV at most). The search can miss a lower path or form. Of 53 routes that a test searched again, twice as hard and with other potentials, 4 ended with a saddle or a resting form over 0.1 eV lower, and 2 with one that much higher, by up to 23% of the barrier. ", "host": {"name": "θ-TaN", "structure": "WC type", "space_group": "P-6m2 (187)", "r²SCAN lattice constants, Å": [2.936, 2.936, 2.885], "r²SCAN bulk modulus, GPa": 357, "supercell": "128 sites, at least 11.54 Å from their images", "formation energy, eV per atom": {"r²SCAN": -1.33, "PBEsol": -1.33, "RPBE": -0.94, "optB86b-vdW": -1.33}, "r²SCAN mean Bader charges, e": {"Ta": 1.66, "N": -1.66}, "r²SCAN chemical potentials, in eV from the pure elements'": {"Ta-rich": {"Ta": 0.0, "N": -2.65}, "N-rich": {"Ta": -2.65, "N": 0.0}}}, "values": {"migration barrier, eV": {"r²SCAN": 2.95, "PBEsol": 3.02, "RPBE": 2.47, "optB86b-vdW": 2.86}, "solution energy, eV": {"r²SCAN": 9.72, "PBEsol": 9.46, "RPBE": 9.53, "optB86b-vdW": 9.5}, "highest saddle over the guest's own element, eV": {"r²SCAN": 12.67, "PBEsol": 12.48, "RPBE": 11.99, "optB86b-vdW": 12.36}, "directions": "That barrier is for travel within the (0 0 1) plane or any equivalent.", "migration barrier in all three dimensions (an upper bound), eV": {"r²SCAN": 4.49, "PBEsol": 4.58, "RPBE": 4.14, "optB86b-vdW": 4.39}, "agreement": "r²SCAN, PBEsol, RPBE and optB86b-vdW put the migration barrier from 2.47 to 3.02 eV, a spread of 19% of r²SCAN's value."}, "rates": {"about": "Each is log₁₀ of a rate in s⁻¹, as ν exp(−E/kT) with that functional's energy. ν is 4.3 THz, the frequency in a sine-shaped well of the limiting hop's r²SCAN height, length and mass. That leaves out the entropy and the number of equivalent hops, which can add two or more decades, and an error of 0.1 eV is 0.75 decades at 400 °C.", "one interstitial's passages over the highest saddle": {"100 °C": {"r²SCAN": -27.2, "PBEsol": -28.1, "RPBE": -20.7, "optB86b-vdW": -25.9}, "400 °C": {"r²SCAN": -9.5, "PBEsol": -10.0, "RPBE": -5.8, "optB86b-vdW": -8.8}, "800 °C": {"r²SCAN": -1.2, "PBEsol": -1.5, "RPBE": 1.0, "optB86b-vdW": -0.8}}}, "the lowest form, in r²SCAN": {"form": "The guest lies off the sites, 1.69 Å from the nearest.", "guest's nearest atoms' distances, Å": {"N": [1.87, 1.87, 1.87], "Ta": [2.37, 2.37, 2.37, 2.37, 2.37, 2.37]}, "guest's Bader charge, e": 0.03, "guest's Bader volume, Å³": 8.8, "guest's moment, μB": 0.0, "relaxation volume, Å³": 15.4, "atoms around the guest (x y z from it, Å)": "N 0.00 -1.87 0.00; N 1.62 0.93 0.00; N -1.62 0.93 0.00; Ta 1.58 -0.91 1.52; Ta 0.00 1.82 1.52; Ta -1.58 -0.91 1.52; Ta 1.58 -0.91 -1.52; Ta -1.58 -0.91 -1.52; Ta 0.00 1.82 -1.52; N 0.00 -1.71 2.90; N 1.48 0.86 2.90; N -1.48 0.86 2.90; N 0.00 -1.71 -2.90; N 1.48 0.86 -2.90; N -1.48 0.86 -2.90; N 2.96 -1.71 0.00; N -2.96 -1.71 0.00; N 0.00 3.41 0.00"}, "the highest saddle, in r²SCAN": {"on a hop in which": "the guest moves 1.88 Å, an atom of Ta moves 1.46 Å and an atom of Ta moves 1.03 Å", "guest's nearest atoms' distances, Å": {"N": [1.84, 1.84], "Ta": [2.26, 2.32]}, "guest's Bader charge, e": 0.35, "guest's Bader volume, Å³": 9.5, "guest's moment, μB": 0.0, "relaxation volume, Å³": 23.3, "atoms around the guest (x y z from it, Å)": "N -1.68 -0.09 0.75; N 1.68 -0.09 0.75; Ta 0.00 1.05 -2.00; Ta 0.00 0.91 2.14; Ta -1.53 -1.77 -0.85; Ta 1.53 -1.77 -0.86; N 0.00 -2.58 0.61; N 0.00 2.61 0.74; N 1.66 -0.15 -2.32; N -1.66 -0.15 -2.32; Ta -1.49 -1.73 2.07; Ta 1.49 -1.73 2.07; Ta -2.93 0.82 -0.83; Ta 2.93 0.82 -0.83; N 0.00 -2.60 -2.28"}, "path": {"about": "Energies here are r²SCAN's with the quicker settings, over form A, which is the lowest with the final ones. These hops can be repeated without end, and each round advances the guest by 2.94 Å along [1 1 0] on average.", "forms": {"A": {"energy, eV": 0.0, "form": "The guest lies off the sites, 1.69 Å from the nearest."}, "B": {"energy, eV": 1.96, "form": "The guest is on a site of Ta, 0.67 Å from its centre. Empty or shared site: Ta (3.6 Å from the guest). An atom of Ta (2.2 Å from the guest) lies off the sites, 2.0 Å from an atom of N. An atom of Ta (4.6 Å from the guest) lies off the sites, 1.92 Å from an atom of N."}}, "hops": [{"from": "A", "to": "B", "in which": "the guest moves 1.88 Å, an atom of Ta moves 1.46 Å and an atom of Ta moves 1.03 Å", "top, eV": 3.03}, {"from": "B", "to": "A", "in which": "the guest moves 1.88 Å, an atom of Ta moves 1.46 Å and an atom of Ta moves 1.03 Å", "top, eV": 3.03}]}, "run_times": ["r²SCAN relaxation of the perfect supercell, in our DFT code (128 atoms): 56 s on 16 vCPUs (AMD EPYC).", "r²SCAN single points at the full cutoff, on the fine mesh with a search for lower electronic states, and on the coarse mesh, in our DFT code, 3 runs (128 to 129 atoms): 532 to 2,125 s each on 16 vCPUs (AMD EPYC, Intel Xeon).", "single points in PBEsol, RPBE, optB86b-vdW, in our DFT code, 2 runs (128 to 129 atoms): 117 to 1,690 s each on 8 vCPUs (AMD EPYC, Intel Xeon).", "relaxations of a reference crystal or molecule in each functional, in our DFT code, 8 runs (1 to 2 atoms): 5 to 23 s each on 8 vCPUs (AMD EPYC).", "a search for forms and paths with the learned potential PET-OMat-S 1.0, which only proposes structures, 2 runs (129 atoms): 2,037 to 5,100 s each on 8 vCPUs (AMD EPYC).", "a stretch of the search for the lowest path, which is many r²SCAN relaxations and elastic bands, in our DFT code, 2 runs (129 atoms): 1 to 3,364 s each on 16 vCPUs (AMD EPYC).", "r²SCAN single points at the full cutoff, on the fine mesh with a search for lower electronic states, and on the coarse mesh, in our DFT code (129 atoms): 675 s on 32 vCPUs (AMD EPYC 9755)."]}